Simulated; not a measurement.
{"material": "P-6m2 WN(10-10) on P4/nmm LaOF(001)", "family": "metals on semiconductors and insulators", "design": {"substrate": "LaOF", "film": "WN", "fit": 1}, "method": "One abrupt interface between two stoichiometric slabs in vacuum, at 0 K, with the film strained to the substrate. Indices are on the axes of each space group's standard setting. Each crystal was relaxed beforehand in r²SCAN+rVV10 in VASP. The learned potential PET-MAD ranked its faces and endings, and with D3 chose the arrangement, and but for magnetic metals and some other magnets set the film's thinning and inner displacements and each slab's far face, which DFT holds as they are. r²SCAN+rVV10 in our DFT code (PAW, 480 eV, dipole correction) relaxed up to 6 Å on each side of the interface, and the same atoms of each slab alone, for up to three pairs of endings. The values are those of the pair with the highest work of separation less the cost of its two cuts, which is the potential's less what the bare slabs gain in DFT. Band edges are those of the unstrained bulk crystals in HSE06, plus any spin–orbit shift from r²SCAN in VASP, lined up by the atoms' potentials in each slab's middle, and followed to the interface along any field there.", "check_against_measurements": {"summary": "The barriers were compared with published measurements on 249 pairs, whatever face was measured and with a pair's two barriers related by its measured gap, and were 0.45 eV off for electrons and 0.53 for holes (root mean square), with the largest misses on wide gaps. Their differences between two substrates under one metal beat predicting none, though for electrons only narrowly without the gaps of over 5 eV, but those between two metals on one substrate didn't: they were 0.44 eV off against 0.38, though 70% of those measured at 0.2 eV or more had the right sign. The works were compared with those of 62 pairs, mostly from liquid drops on ceramics or glass and then raised by 28% (the median by which the solid metals' calculated surface energies exceed their liquids' measured surface tensions), and were 0.76 J/m² too high on average, most of all on nitrides, SiC and diamond, and their differences were worse than predicting none (1.04 against 0.54 J/m²). The dipole is unchecked. Where two metals' barriers were calculated to differ by 0.65 eV or more, the measured difference was typically a third of that, so a ranking of metals is the calculation's, and may not hold in real contacts. The 25 electron barriers that were calculated at 0.6 eV or less, with 1.5 eV or more for holes, were 0.5 eV too low on average. About a fifth of the library was added after this comparison: most of its magnets, ordered alloys and semimetals, every crystal of over 24 atoms, and those with Pr, Nd or a noble gas. Eleven electron barriers with those metals, seven of them Cr's, were then 0.77 eV off, or 0.43 without Cr on BN, which was 2.2 eV too low. Three more were stopped unfinished.", "properties": {"electron barrier": {"bar": "missed, with an error in a change of substrate of 0.63 eV, against a bar of 0.40 and 1.31 for predicting no change", "least_change_taken_as_resolved": "0.65 eV"}, "hole barrier": {"bar": "missed, with an error in a change of substrate of 0.80 eV, against a bar of 0.40 and 1.71 for predicting no change", "least_change_taken_as_resolved": "0.8 eV"}}, "failed": {"a barrier's change between two metals on one substrate": "an error of 0.44 eV, against a bar of 0.40 and 0.38 for predicting no change", "work of separation": "an error in a change of 1.04 J/m², against a bar of 0.45 and 0.54 for predicting no change"}}, "known_limit": "Against measurements of liquid metals on crystals with a gap, this method's works of separation did worse than predicting no change. They are those of ideal, clean faces, and can be many times the measured ones, above all on diamond, SiC and nitrides.", "warnings": ["Nothing tests how far the two crystals would react in time, or whether this interface could be grown. Other faces, endings or oxygen contents can give very different values."], "caution": "Some of these results are doubtful; see the notes after them.", "substrate": {"formula": "LaOF", "space_group": "P4/nmm", "lattice_lengths_A": [4.059, 4.059, 5.797], "face": "(001)", "cells_in_the_ending": 1, "outer_planes_before_relaxing": "F, La at 1.6 Å, O₂ at 2.9 Å (the cut goes through a plane of F₂, and leaves it partly filled, with F)", "on_the_relaxed_bare_face": "each element's outermost atom lies at a depth of 0.0 Å for F, 1.3 Å for La and 2.5 Å for O", "hse06_gap_eV": 6.39, "r2scan_rvv10_gap_without_spin_orbit_coupling_eV": 5.02, "spin_orbit_coupling_included": true, "bare_ionisation_energy_eV": 7.66, "bare_electron_affinity_eV": 1.26}, "film": {"formula": "WN", "space_group": "P-6m2", "lattice_lengths_A": [2.845, 2.845, 2.888], "face": "(10-10)", "cells_in_the_ending": 1, "outer_planes_before_relaxing": "N, W at 0.8 Å, N at 2.5 Å", "on_the_relaxed_bare_face": "each element's outermost atom lies at a depth of 0.0 Å for N and 0.7 Å for W", "note": "The lattice lengths are the unstrained crystal's, and the bare levels the strained film's.", "bare_work_function_eV": 5.05}, "fit": "2 cells of WN(10-10) on 1 of LaOF(001), with [1-213] along [100], in 16.5 Å² and 44 atoms; the film is strained by +0.9% and −0.6% in the plane and +0.1% along its normal", "values": {"electron_barrier_eV": 3.46, "hole_barrier_eV": 2.93, "work_of_separation_J_per_m2": 1.0, "shortest_distance_across_A": 2.16, "interface_dipole_eV": 0.32}, "standard_errors": {}, "definitions": {"electron_barrier_eV": "The substrate's conduction edge less the Fermi level.", "hole_barrier_eV": "The Fermi level less the substrate's valence edge.", "work_of_separation_J_per_m2": "The energy to part the interface into two relaxed slabs, with the film still strained.", "shortest_distance_across_A": "The shortest distance between an atom of the substrate and one of the film.", "interface_dipole_eV": "How far joining raises the film's levels against the substrate's, from where a common vacuum level puts them."}, "search": ["the learned potential PET-MAD, with D3's dispersion, relaxed 32 placings, and has a work of separation of 0.94 J/m² for this one", "LaOF ends, before relaxing and in one cell of its face, in F, La at 1.6 Å, O₂ at 2.9 Å (the cut goes through a plane of F₂, and leaves it partly filled, with F)", "WN ends, before relaxing and in one cell of its face, in N, W at 0.8 Å, N at 2.5 Å"], "other_endings": [], "bonding": "shortest distance across 2.16 Å (W–F, the film's atom first); contacts within 1.17 times their covalent radii and 0.7 Å of both atoms' shortest: W–F 6.1 per nm² at 2.16 Å, N–La 6.1 per nm² at 2.92 Å, W–La 6.1 per nm² at 3.44 Å", "structure": {"cell_A": [[4.059, 0.0, 0.0], [0.0, 4.059, 0.0], [0.0, 0.0, 48.0]], "symbols": "F La O O La F F La O O La F F La O O La F F La O O La F W N W N W N W N W N W N W N W N W N W N", "substrate_atoms": 24, "positions_from_the_learned_potential_A": [[0.03, 4.06, 6.86], [4.06, 2.02, 8.21], [4.06, 0.0, 9.61], [2.03, 2.03, 9.37], [2.02, 4.06, 10.75], [0.0, 0.0, 12.41], [2.03, 2.03, 12.41], [0.0, 2.03, 14.05], [0.0, 0.0, 15.31], [2.03, 2.03, 15.31], [2.03, 0.0, 16.56], [0.0, 0.0, 18.2], [2.03, 2.03, 18.2], [0.0, 2.03, 19.85], [0.0, 0.0, 21.1], [2.03, 2.03, 21.1], [2.03, 0.0, 22.36], [0.0, 0.0, 24.0], [2.03, 2.03, 24.0], [4.05, 2.03, 25.66], [4.04, 0.0, 26.94], [2.04, 2.03, 26.88], [1.94, 0.0, 28.15], [0.58, 2.03, 29.14], [0.63, 2.04, 41.14], [0.63, 0.01, 40.44], [3.67, 1.02, 38.78], [3.67, 3.05, 37.94], [0.63, 2.04, 36.31], [0.62, 0.01, 35.49], [3.65, 1.01, 33.84], [3.7, 3.02, 33.06], [0.61, 2.03, 31.3], [0.65, 0.01, 30.73], [2.65, 0.01, 41.14], [2.66, 2.04, 40.44], [1.64, 3.05, 38.78], [1.64, 1.02, 37.94], [2.65, 0.01, 36.31], [2.65, 2.04, 35.49], [1.66, 3.07, 33.85], [1.61, 1.06, 33.07], [2.66, 0.01, 31.47], [2.64, 2.04, 30.73]], "relaxed_positions_A": [[0.03, 4.06, 6.86], [4.06, 2.02, 8.21], [4.06, 0.0, 9.61], [2.03, 2.03, 9.37], [2.02, 4.06, 10.75], [0.0, 0.0, 12.41], [2.03, 2.03, 12.41], [0.0, 2.03, 14.05], [0.0, 0.0, 15.31], [2.03, 2.03, 15.31], [2.03, 0.0, 16.56], [0.0, 0.0, 18.2], [2.03, 2.03, 18.2], [0.0, 2.03, 19.85], [0.0, 0.0, 21.1], [2.03, 2.03, 21.1], [2.03, 0.0, 22.36], [0.0, 0.0, 24.0], [2.03, 2.03, 24.0], [4.05, 2.03, 25.65], [4.04, 0.0, 26.93], [2.04, 2.03, 26.87], [1.96, 0.0, 28.13], [0.58, 2.04, 29.17], [0.63, 2.03, 41.16], [0.63, -0.0, 40.46], [3.68, 1.01, 38.8], [3.68, 3.04, 37.96], [0.63, 2.03, 36.33], [0.63, -0.0, 35.5], [3.66, 0.99, 33.84], [3.72, 3.0, 33.08], [0.63, 2.03, 31.33], [0.65, 0.0, 30.74], [2.66, -0.0, 41.16], [2.66, 2.03, 40.46], [1.65, 3.04, 38.8], [1.65, 1.01, 37.96], [2.66, -0.0, 36.33], [2.66, 2.03, 35.5], [1.67, 3.06, 33.84], [1.6, 1.06, 33.08], [2.66, -0.0, 31.5], [2.65, 2.03, 30.75]], "largest_force_eV_per_A": 0.017}, "notes_on_the_results": {"warnings": ["LaOF's bare levels, and so the dipole, are those of its partly filled plane, and may be far from a real surface's. So may the line-up, where the crystals hardly bond.", "The joined cell has rearranged, moving an atom of F in LaOF by 1.6 Å, and another search could end elsewhere."]}, "run_times": ["structure search with the learned potential PET-MAD and D3 (44 atoms): 102 s on 16 vCPUs (AMD EPYC).", "r²SCAN+rVV10 potentials and edges of a bulk crystal in our DFT code (6 atoms): 4 s on 16 vCPUs (AMD EPYC).", "HSE06 band edges of a bulk crystal in our DFT code (6 atoms): 8 s on 16 vCPUs (AMD EPYC).", "r²SCAN+rVV10 relaxation of a slab in our DFT code, 3 runs (20 to 44 atoms): 45 to 148 s each on 16 vCPUs (Intel Xeon).", "r²SCAN+rVV10 single point of a slab in our DFT code, 3 runs (20 to 44 atoms): 20 to 111 s each on 16 vCPUs (Intel Xeon)."]}